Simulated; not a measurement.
{"material": "amorphous Si₃₉Y₃₈La₂₃ oxynitride with 18% N", "family": "silicate, aluminate and oxynitride glasses", "design": {"Al": 0, "Mg": 0, "Sr": 0, "La": 23, "Y": 38, "Sc": 0, "Ta": 0, "Ti": 0, "nitrogen": 18}, "nominal_atomic_percent": {"Si": 15.26, "Y": 14.87, "La": 9.0, "O": 49.91, "N": 10.96}, "method": "One small cell of this glass, which a learned potential quenched from the melt. r²SCAN in the DFT code relaxed the atoms without spin, in a cell whose volume the potential had set, and HSE06 was run on the result. A gap lies between a cell's highest filled and lowest empty levels at Γ, so tail and defect states count. The formation energy is from the elements' crystals and O₂ and N₂ molecules, with no correction. The quench is many orders of magnitude faster than any real melt's, and the glass has no hydrogen or pores, so a deposited film may be denser or lighter. This composition may crystallise, unmix or lose nitrogen when it is really melted.", "check_against_measurements": "None of these values has been checked against measurements.", "atoms_in_the_cell": {"La": 7, "N": 8, "O": 39, "Si": 12, "Y": 11}, "shows_crystalline_order": false, "formation_energy_ev_per_atom": -3.098, "r2scan_gap_ev": 3.357, "hse06_gap_ev": 4.408, "relaxation": {"converged": true, "steps": 5, "energy_change_ev": -0.104, "largest_force_left_ev_per_angstrom": 0.056}, "structure_from_the_learned_potential": {"cubic_cell_side_angstrom": 10.272, "positions_angstrom": {"La": [[6.449, 10.215, 7.097], [5.262, 9.924, 2.82], [5.86, 2.267, 10.207], [2.1, 3.012, 4.578], [8.65, 4.15, 2.643], [2.865, 0.175, 8.287], [1.878, 4.296, 0.53]], "N": [[9.032, 5.357, 7.283], [9.244, 0.055, 5.676], [5.674, 7.889, 0.919], [4.496, 2.465, 5.118], [6.662, 0.099, 0.675], [0.367, 7.475, 6.038], [8.08, 0.051, 3.128], [3.261, 7.952, 3.99]], "O": [[9.981, 2.34, 7.251], [6.305, 5.086, 9.507], [4.79, 6.728, 5.947], [7.04, 1.54, 5.171], [7.544, 7.937, 6.354], [6.706, 3.975, 4.365], [3.895, 0.893, 0.979], [9.021, 5.844, 4.498], [5.178, 9.44, 5.322], [9.676, 6.955, 9.397], [4.064, 5.598, 0.965], [9.259, 2.454, 4.295], [0.728, 4.296, 2.573], [4.626, 1.7, 7.715], [3.202, 3.928, 6.811], [3.07, 8.588, 6.674], [1.468, 1.771, 0.284], [7.545, 1.826, 8.343], [0.281, 8.236, 3.221], [1.328, 5.434, 8.618], [9.74, 4.157, 9.8], [4.83, 9.386, 9.102], [8.369, 7.41, 1.832], [0.22, 10.237, 8.111], [5.846, 1.987, 2.763], [1.019, 4.994, 5.522], [4.15, 6.336, 8.762], [1.605, 0.889, 6.053], [4.019, 3.679, 9.671], [6.39, 7.608, 3.445], [2.032, 9.455, 0.429], [6.637, 5.453, 2.097], [3.205, 4.88, 3.763], [9.388, 10.21, 0.614], [7.208, 8.519, 8.861], [8.247, 2.155, 1.135], [5.898, 4.036, 7.0], [1.99, 0.628, 2.832], [1.635, 6.707, 1.234]], "Si": [[8.112, 0.511, 1.479], [5.924, 2.535, 4.273], [4.57, 3.06, 6.725], [6.791, 7.06, 1.899], [2.294, 0.658, 1.215], [4.727, 5.148, 9.811], [4.123, 8.193, 5.443], [9.956, 5.439, 8.78], [8.518, 1.017, 4.438], [9.949, 5.913, 5.867], [0.085, 0.858, 6.705], [6.181, 9.025, 10.041]], "Y": [[6.403, 6.316, 7.583], [10.243, 8.183, 0.997], [5.167, 5.64, 3.861], [8.516, 8.107, 4.244], [1.531, 6.275, 3.443], [3.468, 7.622, 0.361], [2.592, 6.031, 6.973], [8.019, 3.283, 6.644], [9.292, 8.294, 7.641], [1.533, 9.327, 4.597], [9.592, 1.838, 9.535]]}}, "structure_relaxed_by_dft": {"cubic_cell_side_angstrom": 10.272, "positions_angstrom": {"La": [[6.477, 10.193, 7.087], [5.252, 9.932, 2.827], [5.858, 2.245, 10.211], [2.094, 3.044, 4.579], [8.635, 4.157, 2.65], [2.88, 0.216, 8.267], [1.884, 4.294, 0.532]], "N": [[9.028, 5.367, 7.267], [9.239, 0.056, 5.696], [5.637, 7.898, 0.941], [4.503, 2.504, 5.112], [6.683, 0.078, 0.68], [0.358, 7.478, 6.026], [8.099, 0.056, 3.125], [3.226, 7.928, 4.051]], "O": [[10.004, 2.353, 7.249], [6.312, 5.09, 9.546], [4.822, 6.747, 5.967], [7.034, 1.52, 5.181], [7.55, 7.949, 6.359], [6.75, 3.954, 4.388], [3.891, 0.886, 0.94], [9.063, 5.842, 4.474], [5.147, 9.457, 5.318], [9.659, 6.957, 9.384], [4.027, 5.614, 0.936], [9.253, 2.462, 4.334], [0.718, 4.29, 2.58], [4.642, 1.714, 7.713], [3.205, 3.929, 6.828], [3.085, 8.577, 6.728], [1.47, 1.767, 0.266], [7.568, 1.812, 8.321], [0.274, 8.233, 3.202], [1.317, 5.457, 8.617], [9.733, 4.171, 9.8], [4.818, 9.388, 9.12], [8.342, 7.382, 1.831], [0.242, 10.258, 8.108], [5.85, 2.0, 2.77], [1.023, 4.989, 5.541], [4.171, 6.304, 8.735], [1.598, 0.874, 6.046], [4.045, 3.665, 9.686], [6.371, 7.622, 3.46], [2.017, 9.445, 0.394], [6.572, 5.458, 2.137], [3.206, 4.872, 3.726], [9.385, 10.215, 0.592], [7.176, 8.484, 8.86], [8.254, 2.159, 1.137], [5.915, 4.039, 7.005], [2.009, 0.603, 2.8], [1.624, 6.697, 1.216]], "Si": [[8.127, 0.516, 1.477], [5.935, 2.531, 4.281], [4.583, 3.077, 6.722], [6.757, 7.059, 1.93], [2.295, 0.645, 1.183], [4.73, 5.138, 9.814], [4.116, 8.195, 5.47], [9.946, 5.442, 8.774], [8.522, 1.012, 4.45], [9.959, 5.917, 5.861], [0.089, 0.869, 6.705], [6.172, 9.014, 10.05]], "Y": [[6.42, 6.336, 7.62], [10.237, 8.187, 0.998], [5.166, 5.609, 3.915], [8.516, 8.101, 4.233], [1.527, 6.274, 3.414], [3.455, 7.616, 0.309], [2.583, 6.022, 6.969], [8.046, 3.281, 6.612], [9.317, 8.313, 7.622], [1.512, 9.328, 4.572], [9.599, 1.839, 9.533]]}}, "run_times": ["a learned potential's quench at 7 K/ps in LAMMPS, 4 melts to a run, 4 runs (399 to 401 atoms): 3,548 to 3,659 s each on 4 vCPUs (AMD EPYC).", "a learned potential's quench of 6 small cells in LAMMPS (79 atoms): 195 s on 4 vCPUs (AMD EPYC).", "r²SCAN relaxation, 6 runs (77 to 82 atoms): 33 to 61 s each on 16 vCPUs (Intel Xeon).", "r²SCAN single point, 6 runs (77 to 82 atoms): 8 to 16 s each on 16 vCPUs (Intel Xeon).", "HSE06 single point, 6 runs (77 to 82 atoms): 29 to 32 s each on 16 vCPUs (Intel Xeon)."]}